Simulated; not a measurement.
{"material": "Pbca HfO₂(001) on P4₂/nmc HgI₂(001)", "family": "junctions of semiconductors and insulators", "design": {"substrate": "HgI2", "film": "HfO2 Pbca", "fit": 1}, "method": "One abrupt interface between two stoichiometric slabs in vacuum, at 0 K, with the film strained to the substrate. Indices are on the axes of each space group's standard setting. Each crystal was relaxed beforehand in r²SCAN+rVV10 in VASP. The learned potential PET-MAD ranked its faces and endings, and with D3 chose the arrangement, and but for magnetic metals and some other magnets set the film's thinning and inner displacements and each slab's far face, which DFT holds as they are. r²SCAN+rVV10 in our DFT code (PAW, 480 eV, dipole correction) relaxed up to 6 Å on each side of the interface, and the same atoms of each slab alone, for up to three pairs of endings. The values are those of the pair with the highest work of separation less the cost of its two cuts, which is the potential's less what the bare slabs gain in DFT. Band edges are those of the unstrained bulk crystals in HSE06, plus any spin–orbit shift from r²SCAN in VASP, lined up by the atoms' potentials in each slab's middle, and followed to the interface along any field there.", "check_against_measurements": {"summary": "The valence offsets were compared with published measurements on 103 pairs, whatever face was measured, and the conduction offsets on 40, many of them derived from measured gaps. They were 0.91 and 0.93 eV off (root mean square). Half of the valence offsets were within 0.38 eV, but 19 missed by over 1 eV, and the worst by 3.9 eV. Sorted afterwards, those with a face that is said to be made neutral by a partly filled plane, or with a warning of a field, did no better than predicting no change, and those with a gap of over 6 eV were about 1.2 eV off. The work and the dipole are unchecked. About a fifth of the library was added after this comparison: most of its magnets, ordered alloys and semimetals, every crystal of over 24 atoms, and those with Pr, Nd or a noble gas.", "properties": {"valence offset": {"bar": "missed, with a mean error in a change of 0.92 eV, against a bar of 0.35 and 1.76 for predicting no change", "least_change_taken_as_resolved": "0.95 eV"}, "conduction offset": {"bar": "missed, with a mean error in a change of 0.70 eV, against a bar of 0.35 and 1.42 for predicting no change", "least_change_taken_as_resolved": "0.95 eV"}}}, "warnings": ["Nothing tests how far the two crystals would react in time, or whether this interface could be grown. Other faces, endings or oxygen contents can give very different values."], "caution": "Some of these results are doubtful; see the notes after them.", "substrate": {"formula": "HgI2", "space_group": "P4_2/nmc", "lattice_lengths_A": [4.403, 4.403, 12.571], "face": "(001)", "cells_in_the_ending": 1, "outer_planes_before_relaxing": "I, Hg at 1.8 Å", "on_the_relaxed_bare_face": "each element's outermost atom lies at a depth of 0.0 Å for I and 1.8 Å for Hg", "hse06_gap_eV": 1.77, "r2scan_rvv10_gap_without_spin_orbit_coupling_eV": 1.47, "spin_orbit_coupling_included": true, "bare_ionisation_energy_eV": 6.25, "bare_electron_affinity_eV": 4.48}, "film": {"formula": "HfO2", "space_group": "Pbca", "lattice_lengths_A": [5.037, 9.968, 5.214], "face": "(001)", "cells_in_the_ending": 1, "outer_planes_before_relaxing": "O₂, O₂ at 0.6 Å, Hf₂ at 1.1 Å, Hf₂ at 1.4 Å (the cut goes through a plane of O₄, and leaves it partly filled, with O₂)", "on_the_relaxed_bare_face": "each element's outermost atom lies at a depth of 0.0 Å for O and 1.0 Å for Hf", "note": "The lattice lengths are the unstrained crystal's, and the bare levels the strained film's.", "hse06_gap_eV": 6.01, "r2scan_rvv10_gap_without_spin_orbit_coupling_eV": 4.88, "spin_orbit_coupling_included": true, "bare_ionisation_energy_eV": 9.18, "bare_electron_affinity_eV": 3.17}, "fit": "2 cells of HfO₂(001) on 5 of HgI₂(001), with [010] along [120], in 96.9 Å² and 228 atoms; the film is strained by −1.2% and −2.3% in the plane and +1.3% along its normal", "values": {"valence_offset_eV": -2.0, "conduction_offset_eV": 2.25, "work_of_separation_J_per_m2": 0.32, "shortest_distance_across_A": 2.88, "interface_dipole_eV": 0.94, "alignment": "straddling (type I), with the lower conduction edge in HgI₂ and the higher valence edge in HgI₂"}, "standard_errors": {}, "definitions": {"valence_offset_eV": "The film's valence edge less the substrate's.", "conduction_offset_eV": "The film's conduction edge less the substrate's.", "work_of_separation_J_per_m2": "The energy to part the interface into two relaxed slabs, with the film still strained.", "shortest_distance_across_A": "The shortest distance between an atom of the substrate and one of the film.", "interface_dipole_eV": "How far joining raises the film's levels against the substrate's, from where a common vacuum level puts them."}, "search": ["the learned potential PET-MAD, with D3's dispersion, relaxed 32 placings, and has a work of separation of 0.28 J/m² for this one", "HgI₂ ends, before relaxing and in one cell of its face, in I, Hg at 1.8 Å", "HfO₂ ends, before relaxing and in one cell of its face, in O₂, O₂ at 0.6 Å, Hf₂ at 1.1 Å, Hf₂ at 1.4 Å (the cut goes through a plane of O₄, and leaves it partly filled, with O₂)"], "other_endings": [], "bonding": "shortest distance across 2.88 Å (O–I, the film's atom first); contacts within 1.17 times their covalent radii and 0.7 Å of both atoms' shortest: Hf–I 5.2 per nm² at 3.33–3.58 Å", "structure": {"cell_A": [[4.403, 8.805, 0.0], [-8.805, 4.403, 0.0], [0.0, 0.0, 56.0]], "symbols": "I Hg I I Hg I I Hg I I Hg I I Hg I I Hg I I Hg I I Hg I I Hg I I Hg I I Hg I I Hg I I Hg I I Hg I I Hg I I Hg I I Hg I I Hg I I Hg I I Hg I O O O O Hf Hf Hf Hf O O O O O O O O Hf Hf Hf Hf O O O O O O O O Hf Hf Hf Hf O O O O O O O O Hf Hf Hf Hf O O O O O O O O Hf Hf Hf Hf O O O O O O O O Hf Hf Hf Hf O O O O O O O O Hf Hf Hf Hf O O O O O O O O Hf Hf Hf Hf O O O O O O O O Hf Hf Hf Hf O O O O O O O O Hf Hf Hf Hf O O O O O O O O Hf Hf Hf Hf O O O O O O O O Hf Hf Hf Hf O O O O O O O O Hf Hf Hf Hf O O O O O O O O Hf Hf Hf Hf O O O O", "substrate_atoms": 60, "positions_from_the_learned_potential_A": [[-2.19, 4.4, 6.83], [-4.39, 4.4, 8.6], [-4.39, 6.6, 10.37], [-2.2, 4.4, 13.01], [-2.2, 6.6, 14.78], [-4.4, 6.6, 16.55], [-2.2, 4.4, 19.3], [-4.4, 4.4, 21.07], [-4.4, 6.6, 22.84], [-2.45, 4.59, 25.4], [-1.8, 6.88, 27.22], [-4.1, 6.58, 29.09], [-2.19, 8.8, 6.83], [-4.39, 8.8, 8.6], [-4.39, 11.0, 10.37], [-2.2, 8.81, 13.01], [-2.2, 11.01, 14.78], [-4.4, 11.01, 16.55], [-2.2, 8.81, 19.3], [-4.4, 8.81, 21.07], [-4.4, 11.01, 22.84], [-2.28, 9.06, 25.71], [-1.63, 11.32, 27.84], [-4.27, 11.13, 29.16], [-6.59, 4.4, 6.83], [-8.79, 4.4, 8.6], [0.01, 2.2, 10.37], [-6.6, 4.4, 13.01], [-6.6, 6.6, 14.78], [0.0, 2.2, 16.55], [-6.6, 4.4, 19.3], [0.0, 0.0, 21.07], [0.0, 2.2, 22.84], [-6.56, 4.35, 25.85], [-6.27, 6.87, 27.41], [0.06, 2.03, 28.77], [-6.59, 8.8, 6.83], [0.01, 4.4, 8.6], [0.01, 6.6, 10.37], [2.2, 4.4, 13.01], [2.2, 6.6, 14.78], [-0.0, 6.6, 16.55], [2.2, 4.4, 19.3], [0.0, 4.4, 21.07], [-0.0, 6.6, 22.84], [-6.48, 8.82, 25.45], [2.65, 6.74, 27.18], [0.32, 6.0, 28.71], [2.22, 8.8, 6.83], [0.01, 8.8, 8.6], [-4.39, 2.2, 10.37], [2.2, 8.81, 13.01], [-2.2, 2.2, 14.78], [0.0, 11.01, 16.55], [2.2, 8.81, 19.3], [0.0, 8.81, 21.07], [0.0, 11.01, 22.84], [2.04, 8.79, 25.39], [-1.51, 2.37, 26.63], [0.31, 10.17, 29.3], [-1.54, 0.9, 49.17], [-6.13, 8.7, 49.17], [-0.73, 3.66, 48.86], [-0.01, 8.8, 48.86], [3.36, 8.13, 48.14], [1.12, 3.76, 48.14], [-1.97, 2.45, 47.94], [-0.23, 7.08, 47.94], [1.88, 6.93, 47.57], [-7.76, 6.25, 47.57], [2.72, 9.51, 46.65], [-1.8, 6.27, 46.65], [-3.85, 12.84, 46.77], [0.4, 5.21, 46.77], [-0.24, 8.12, 46.14], [-1.14, 3.07, 46.14], [0.02, 1.37, 45.64], [2.1, 5.83, 45.64], [1.2, 9.28, 45.24], [-1.07, 4.91, 45.24], [1.27, 2.69, 44.77], [2.41, 7.62, 44.77], [-3.7, 2.23, 44.19], [0.63, 5.57, 44.19], [-1.48, 1.17, 44.02], [-5.96, 8.91, 44.02], [-0.96, 3.83, 43.42], [0.26, 8.72, 43.42], [3.39, 8.17, 42.97], [1.13, 3.8, 42.97], [-2.26, 2.52, 42.59], [0.0, 6.89, 42.59], [2.09, 6.87, 42.13], [0.87, 1.97, 42.13], [2.65, 9.54, 41.52], [-1.73, 6.23, 41.52], [-3.95, 12.84, 41.39], [0.47, 5.13, 41.39], [-0.11, 7.97, 40.78], [-1.33, 3.08, 40.78], [-0.06, 1.42, 40.32], [2.2, 5.79, 40.32], [1.19, 9.28, 39.95], [-1.07, 4.9, 39.95], [1.24, 2.72, 39.49], [2.46, 7.62, 39.49], [-3.72, 2.26, 38.88], [0.66, 5.57, 38.88], [-1.52, 1.16, 38.75], [-5.94, 8.87, 38.75], [-0.96, 3.83, 38.14], [0.26, 8.72, 38.14], [3.39, 8.17, 37.68], [1.13, 3.8, 37.68], [-2.26, 2.52, 37.31], [0.0, 6.89, 37.31], [2.09, 6.87, 36.85], [0.87, 1.97, 36.85], [2.6, 9.53, 36.25], [-1.72, 6.19, 36.25], [-3.98, 12.86, 36.09], [0.5, 5.13, 36.08], [-0.15, 8.0, 35.51], [-1.29, 3.07, 35.51], [-0.08, 1.41, 35.04], [2.21, 5.79, 35.03], [1.1, 9.33, 34.63], [-1.0, 4.88, 34.65], [-7.45, 6.97, 34.14], [2.27, 7.63, 34.15], [-3.81, 2.26, 33.5], [0.71, 5.49, 33.5], [-1.59, 1.18, 33.62], [-5.89, 8.82, 33.62], [-0.78, 3.76, 32.71], [0.08, 8.83, 32.73], [3.12, 8.22, 32.35], [1.33, 3.64, 32.36], [-2.25, 2.55, 32.13], [-0.01, 6.94, 32.13], [1.85, 7.04, 31.44], [-7.67, 6.31, 31.42], [-1.68, 0.96, 31.11], [-1.6, 6.44, 31.11], [-5.94, 3.11, 49.17], [-1.73, 6.5, 49.17], [-5.13, 5.86, 48.86], [-4.41, 11.0, 48.86], [-1.04, 10.34, 48.14], [-3.29, 5.96, 48.14], [-6.38, 4.65, 47.94], [-4.64, 9.28, 47.94], [-2.52, 9.14, 47.57], [-3.36, 4.05, 47.57], [-1.68, 11.71, 46.65], [-6.2, 8.47, 46.65], [0.55, 10.64, 46.77], [-4.0, 7.41, 46.77], [-4.64, 10.32, 46.14], [-5.54, 5.27, 46.14], [-4.38, 3.57, 45.64], [-2.3, 8.03, 45.64], [-3.21, 11.48, 45.24], [-5.48, 7.11, 45.24], [-3.13, 4.89, 44.77], [-1.99, 9.82, 44.77], [-8.1, 4.43, 44.19], [-3.77, 7.77, 44.19], [-5.88, 3.37, 44.02], [-1.56, 6.71, 44.02], [-5.36, 6.03, 43.42], [-4.14, 10.92, 43.42], [-1.01, 10.38, 42.97], [-3.27, 6.0, 42.97], [-6.67, 4.72, 42.59], [-4.4, 9.09, 42.59], [-2.31, 9.07, 42.13], [-3.53, 4.18, 42.13], [-1.75, 11.74, 41.52], [-6.13, 8.43, 41.52], [0.45, 10.64, 41.39], [-3.93, 7.33, 41.39], [-4.51, 10.17, 40.78], [-5.74, 5.28, 40.78], [-4.46, 3.62, 40.32], [-2.2, 7.99, 40.32], [-3.21, 11.48, 39.95], [-5.47, 7.1, 39.95], [-3.16, 4.93, 39.49], [-1.94, 9.82, 39.49], [-8.13, 4.46, 38.88], [-3.74, 7.77, 38.88], [-5.92, 3.36, 38.75], [-1.54, 6.67, 38.75], [-5.36, 6.03, 38.14], [-4.14, 10.92, 38.14], [-1.01, 10.38, 37.68], [-3.27, 6.0, 37.68], [-6.67, 4.72, 37.31], [-4.4, 9.09, 37.31], [-2.31, 9.07, 36.85], [-3.53, 4.18, 36.85], [-1.8, 11.73, 36.25], [-6.12, 8.39, 36.25], [0.43, 10.66, 36.08], [-3.9, 7.33, 36.08], [-4.54, 10.19, 35.51], [-5.69, 5.27, 35.51], [-4.47, 3.62, 35.03], [-2.2, 8.0, 35.02], [-3.28, 11.51, 34.64], [-5.38, 7.07, 34.64], [-3.06, 4.8, 34.15], [-2.08, 9.84, 34.12], [-8.23, 4.44, 33.52], [-3.68, 7.73, 33.48], [-5.98, 3.38, 33.61], [-1.48, 6.63, 33.63], [-5.17, 5.98, 32.74], [-4.34, 11.01, 32.76], [-1.27, 10.46, 32.27], [-3.08, 5.83, 32.33], [-6.66, 4.78, 32.18], [-4.42, 9.14, 32.09], [-2.56, 9.27, 31.41], [-3.28, 4.09, 31.44], [-6.24, 3.24, 31.09], [-6.05, 8.64, 31.1]], "relaxed_positions_A": [[-2.19, 4.4, 6.83], [-4.39, 4.4, 8.6], [-4.39, 6.6, 10.37], [-2.2, 4.4, 13.01], [-2.2, 6.6, 14.78], [-4.4, 6.6, 16.55], [-2.2, 4.4, 19.3], [-4.4, 4.4, 21.07], [-4.4, 6.6, 22.84], [-2.44, 4.59, 25.4], [-1.8, 6.86, 27.26], [-4.12, 6.55, 29.1], [-2.19, 8.8, 6.83], [-4.39, 8.8, 8.6], [-4.39, 11.0, 10.37], [-2.2, 8.81, 13.01], [-2.2, 11.01, 14.78], [-4.4, 11.01, 16.55], [-2.2, 8.81, 19.3], [-4.4, 8.81, 21.07], [-4.4, 11.01, 22.84], [-2.27, 9.05, 25.75], [-1.65, 11.32, 27.86], [-4.28, 11.15, 29.18], [-6.59, 4.4, 6.83], [-8.79, 4.4, 8.6], [0.01, 2.2, 10.37], [-6.6, 4.4, 13.01], [-6.6, 6.6, 14.78], [0.0, 2.2, 16.55], [-6.6, 4.4, 19.3], [0.0, 0.0, 21.07], [0.0, 2.2, 22.84], [-6.56, 4.36, 25.87], [-6.3, 6.89, 27.43], [0.04, 2.02, 28.78], [-6.59, 8.8, 6.83], [0.01, 4.4, 8.6], [0.01, 6.6, 10.37], [2.2, 4.4, 13.01], [2.2, 6.6, 14.78], [0.0, 6.6, 16.55], [2.2, 4.4, 19.3], [0.0, 4.4, 21.07], [0.0, 6.6, 22.84], [-6.45, 8.81, 25.44], [2.65, 6.73, 27.17], [0.34, 5.97, 28.7], [2.22, 8.8, 6.83], [0.01, 8.8, 8.6], [-4.39, 2.2, 10.37], [2.2, 8.81, 13.01], [-2.2, 2.2, 14.78], [0.0, 11.01, 16.55], [2.2, 8.81, 19.3], [0.0, 8.81, 21.07], [0.0, 11.01, 22.84], [2.04, 8.78, 25.4], [-1.5, 2.38, 26.62], [0.29, 10.16, 29.33], [-1.54, 0.91, 49.16], [-6.13, 8.7, 49.16], [-0.73, 3.66, 48.85], [-0.01, 8.8, 48.85], [3.36, 8.13, 48.13], [1.12, 3.76, 48.13], [-1.97, 2.45, 47.94], [-0.23, 7.08, 47.93], [1.88, 6.94, 47.57], [-7.76, 6.25, 47.57], [2.72, 9.51, 46.64], [-1.8, 6.27, 46.64], [-3.85, 12.84, 46.77], [0.4, 5.21, 46.76], [-0.24, 8.12, 46.13], [-1.14, 3.07, 46.13], [0.02, 1.37, 45.63], [2.11, 5.83, 45.63], [1.2, 9.28, 45.23], [-1.07, 4.91, 45.23], [1.27, 2.69, 44.76], [2.41, 7.62, 44.76], [-3.7, 2.23, 44.18], [0.63, 5.57, 44.18], [-1.47, 1.17, 44.02], [-5.96, 8.91, 44.02], [-0.96, 3.83, 43.42], [0.26, 8.72, 43.42], [3.39, 8.17, 42.96], [1.13, 3.8, 42.96], [-2.26, 2.52, 42.58], [0.0, 6.89, 42.58], [2.09, 6.87, 42.13], [0.87, 1.97, 42.13], [2.65, 9.54, 41.52], [-1.73, 6.23, 41.52], [-3.95, 12.84, 41.39], [0.47, 5.13, 41.38], [-0.11, 7.97, 40.77], [-1.33, 3.08, 40.77], [-0.06, 1.42, 40.32], [2.2, 5.79, 40.32], [1.19, 9.28, 39.94], [-1.07, 4.9, 39.94], [1.24, 2.72, 39.49], [2.46, 7.62, 39.49], [-3.72, 2.26, 38.88], [0.66, 5.57, 38.87], [-1.52, 1.16, 38.74], [-5.94, 8.87, 38.74], [-0.96, 3.83, 38.13], [0.26, 8.72, 38.13], [3.39, 8.17, 37.68], [1.13, 3.8, 37.68], [-2.26, 2.52, 37.3], [0.0, 6.89, 37.3], [2.09, 6.87, 36.84], [0.87, 1.97, 36.84], [2.6, 9.53, 36.25], [-1.71, 6.18, 36.25], [-3.98, 12.85, 36.08], [0.5, 5.12, 36.08], [-0.14, 7.99, 35.5], [-1.3, 3.07, 35.49], [-0.07, 1.41, 35.03], [2.2, 5.79, 35.02], [1.1, 9.33, 34.63], [-1.0, 4.88, 34.65], [-7.45, 6.98, 34.15], [2.28, 7.63, 34.16], [-3.81, 2.27, 33.5], [0.71, 5.5, 33.52], [-1.59, 1.18, 33.61], [-5.88, 8.83, 33.6], [-0.79, 3.77, 32.7], [0.09, 8.83, 32.73], [3.13, 8.22, 32.34], [1.33, 3.65, 32.36], [-2.24, 2.55, 32.12], [-0.01, 6.95, 32.13], [1.87, 7.0, 31.48], [-7.71, 6.3, 31.46], [-1.7, 0.95, 31.11], [-1.59, 6.41, 31.11], [-5.94, 3.11, 49.16], [-1.72, 6.5, 49.16], [-5.13, 5.86, 48.85], [-4.41, 11.0, 48.85], [-1.04, 10.34, 48.13], [-3.28, 5.96, 48.13], [-6.38, 4.65, 47.94], [-4.64, 9.28, 47.93], [-2.52, 9.14, 47.57], [-3.36, 4.05, 47.57], [-1.68, 11.71, 46.64], [-6.2, 8.47, 46.64], [0.55, 10.64, 46.77], [-4.0, 7.41, 46.76], [-4.64, 10.32, 46.13], [-5.54, 5.27, 46.13], [-4.38, 3.57, 45.63], [-2.3, 8.03, 45.63], [-3.2, 11.48, 45.23], [-5.48, 7.11, 45.23], [-3.13, 4.89, 44.76], [-1.99, 9.82, 44.76], [-8.1, 4.43, 44.18], [-3.77, 7.77, 44.18], [-5.88, 3.37, 44.02], [-1.56, 6.71, 44.02], [-5.36, 6.03, 43.42], [-4.14, 10.92, 43.42], [-1.01, 10.38, 42.96], [-3.27, 6.0, 42.96], [-6.67, 4.72, 42.58], [-4.4, 9.09, 42.58], [-2.31, 9.07, 42.13], [-3.53, 4.18, 42.13], [-1.75, 11.74, 41.52], [-6.13, 8.43, 41.52], [0.45, 10.64, 41.39], [-3.93, 7.33, 41.38], [-4.51, 10.17, 40.77], [-5.73, 5.28, 40.77], [-4.46, 3.62, 40.32], [-2.2, 7.99, 40.32], [-3.21, 11.48, 39.94], [-5.47, 7.1, 39.94], [-3.16, 4.93, 39.49], [-1.94, 9.82, 39.49], [-8.12, 4.46, 38.88], [-3.74, 7.77, 38.87], [-5.92, 3.36, 38.74], [-1.54, 6.67, 38.74], [-5.36, 6.03, 38.13], [-4.14, 10.92, 38.13], [-1.01, 10.38, 37.68], [-3.27, 6.0, 37.68], [-6.67, 4.72, 37.3], [-4.4, 9.09, 37.3], [-2.31, 9.07, 36.84], [-3.53, 4.18, 36.84], [-1.8, 11.73, 36.24], [-6.12, 8.38, 36.25], [0.42, 10.66, 36.08], [-3.9, 7.32, 36.08], [-4.53, 10.19, 35.49], [-5.7, 5.27, 35.49], [-4.47, 3.62, 35.02], [-2.2, 8.01, 35.01], [-3.27, 11.51, 34.64], [-5.38, 7.08, 34.64], [-3.06, 4.81, 34.16], [-2.06, 9.84, 34.12], [-8.22, 4.45, 33.52], [-3.68, 7.73, 33.49], [-5.98, 3.39, 33.6], [-1.48, 6.63, 33.62], [-5.18, 6.0, 32.73], [-4.32, 11.0, 32.76], [-1.27, 10.47, 32.25], [-3.08, 5.83, 32.33], [-6.65, 4.79, 32.17], [-4.43, 9.15, 32.08], [-2.55, 9.25, 31.44], [-3.3, 4.09, 31.47], [-6.27, 3.24, 31.07], [-6.04, 8.61, 31.09]], "largest_force_eV_per_A": 0.068}, "notes_on_the_results": {"warnings": ["HfO₂'s bare levels, and so the dipole, are those of its partly filled plane, and may be far from a real surface's. So may the line-up, where the crystals hardly bond.", "The crystals have begun to react or mix, and the values include that. These atoms have lost at least half of their shortest bonds to their own crystal, and are bonded to the other: 1 I of HgI₂ (from Hg to Hf)."]}, "run_times": ["structure search with the learned potential PET-MAD and D3 (228 atoms): 807 s on 16 vCPUs (AMD EPYC).", "r²SCAN+rVV10 potentials and edges of a bulk crystal in our DFT code, 2 runs (6 to 24 atoms): 5 to 12 s each on 16 vCPUs (AMD EPYC, Intel Xeon).", "HSE06 band edges of a bulk crystal in our DFT code (6 atoms): 13 s on 16 vCPUs (AMD EPYC).", "HSE06 band edges of a bulk crystal in our DFT code (24 atoms): 25 s on 60 vCPUs (AMD EPYC).", "r²SCAN+rVV10 relaxation of a slab in our DFT code, 3 runs (60 to 228 atoms): 46 to 522 s each on 16 vCPUs (AMD EPYC).", "r²SCAN+rVV10 single point of a slab in our DFT code, 3 runs (60 to 228 atoms): 30 to 324 s each on 16 vCPUs (AMD EPYC)."]}